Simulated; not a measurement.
{"subject": "Segregation of N to the Σ3 (112)[1-10] symmetric tilt boundary of W (bcc)", "series": ["Guests at the Σ3 (112)[1-10] symmetric tilt boundary of W (bcc), in which the guest changes", "N at the grain boundaries of W (bcc), in which the boundary changes", "N at the Σ3 (112)[1-10] symmetric tilt boundary of bcc metals, in which the host changes"], "method": "Plane-wave PAW r²SCAN, at a cutoff of 510 eV, with no spin–orbit coupling, zero-point energy or entropy. The periodic cell has 120 sites and one guest for every 0.74 nm² of the boundary, 9.0 Å from its images. Its size is fixed, and its second boundary, whose atoms are held, is 13.0 Å away. The learned potential PET-MAD proposed forms at the boundary from 42 starts. r²SCAN relaxed 7 of those forms, mostly the likeliest to be lowest. The perfect crystal, in a cell of 128 sites, was searched likewise. The starts had the guest both on sites and in holes, and an atom that it replaces goes to the perfect crystal. A guest beside a vacancy wasn't tried, and a large one may lie lower there. Relaxations ran to 0.015 eV/Å, looser than the program's default, on 6 k-points with a Gaussian smearing of 0.25 eV. Each energy is a single point on 30 k-points, at a smearing of 0.15 eV, with a search for lower electronic states, extrapolated to no smearing. In those the program solves a few k-points and interpolates to the rest, which isn't its default, and the search's trials take a coarser mesh. The other cells' meshes are about as dense. The other methods are such single points on r²SCAN's lowest structures, scaled to their own volume of W: PBEsol (480 eV, lengths × 0.9952) and RPBE (480 eV, lengths × 1.0091). Neighbours are an element's atoms up to 1.25 times as far as its nearest. A segregation energy is a form's energy less that of the guest's lowest form in the perfect crystal, so a negative one means that the boundary binds it. Whether the guest would dissolve or precipitate isn't tested.", "known_errors": "In our tests on 14 cases in metals, twice the area moved the lowest segregation energy by 0.04 eV on average (6% of the mean size, and at most 0.20 eV), and the change in the work of separation by 0.05 eV on average (5% of the mean size, and at most 0.39 eV). Harder searches on other potentials found a form over 0.05 eV lower, in the bulk or at the boundary, in none of 40 random cases, and on the faces in 1 of 40.", "lab_check": "This sort missed its lab check, of segregation energies in metals. Differences between guests' enthalpies in one metal were off by 0.43 eV, or 139% of their measured size. The median of three of our higher-energy boundaries stood for a polycrystal. Ours is the lowest site's energy at 0 K, while a measurement is made hot, and averages over many sites.", "clean_boundary": {"method": "r²SCAN", "crystal": "bcc", "sigma": 3, "disorientation_deg": 60.0, "energy_J_m2": 0.831, "excess_volume_A": 0.09, "work_of_separation_J_m2": 6.65, "roomiest_hole_radius_A": 1.97, "roomiest_hole_radius_in_the_bulk_A": 1.77, "repeat_in_coincidence_cells": 1, "found_by": "A search of 3,727 trials on interatomic potentials, ranked by the learned PET-MAD, varied the grains' slide, the boundary's number of atoms and its repeat, at the crystal's composition. r²SCAN relaxed the lowest candidates, and this is the lowest of those that ended soundly, or the simplest that ties with it."}, "in_the_perfect_crystal": [{"form": "interstitial", "r²SCAN": {"nearest_site_of_the_clean_cell_A": 1.58, "guest_to_neighbours_A": {"W": [1.91, 1.91, 2.21, 2.21, 2.21, 2.21]}, "guest_Voronoi_volume_A3": 9.4, "largest_move_of_the_host_A": 0.33, "guest_Bader_charge_e": -1.66}}, {"form": "in place of W", "r²SCAN": {"site_without_the_guest": {"neighbours": "14 W at a mean 2.92 Å", "Voronoi_volume_A3": 15.9}, "guest_off_that_site_A": 1.36, "guest_to_neighbours_A": {"W": [2.04, 2.14, 2.14, 2.14, 2.14]}, "guest_Voronoi_volume_A3": 13.1, "largest_move_of_the_host_A": 0.23, "guest_Bader_charge_e": -1.5, "above_the_lowest_eV": 0.93}}], "at_the_boundary": [{"form": "interstitial, on the plane", "such_places_per_nm2": 8.13, "r²SCAN": {"nearest_site_of_the_clean_cell_A": 1.86, "guest_to_neighbours_A": {"W": [2.02, 2.02, 2.08, 2.08, 2.23, 2.23]}, "guest_Voronoi_volume_A3": 9.4, "largest_move_of_the_host_A": 0.16, "guest_Bader_charge_e": -1.66, "segregation_energy_eV": -1.84}}, {"form": "interstitial, 1.3 Å from the plane", "such_places_per_nm2": 16.26, "r²SCAN": {"nearest_site_of_the_clean_cell_A": 1.6, "guest_to_neighbours_A": {"W": [1.95, 1.96, 2.14, 2.2, 2.2, 2.21]}, "guest_Voronoi_volume_A3": 9.4, "largest_move_of_the_host_A": 0.36, "guest_Bader_charge_e": -1.66, "segregation_energy_eV": -1.03}}, {"form": "interstitial, 1.9 Å from the plane", "such_places_per_nm2": 32.52, "r²SCAN": {"nearest_site_of_the_clean_cell_A": 1.45, "guest_to_neighbours_A": {"W": [1.93, 1.95, 2.13, 2.23, 2.24, 2.26]}, "guest_Voronoi_volume_A3": 9.5, "largest_move_of_the_host_A": 0.5, "guest_Bader_charge_e": -1.65, "segregation_energy_eV": -0.72}}, {"form": "interstitial, 0.7 Å from the plane", "such_places_per_nm2": 32.52, "r²SCAN": {"nearest_site_of_the_clean_cell_A": 1.56, "guest_to_neighbours_A": {"W": [1.92, 1.93, 2.14, 2.18, 2.31]}, "guest_Voronoi_volume_A3": 9.9, "largest_move_of_the_host_A": 0.37, "guest_Bader_charge_e": -1.62, "segregation_energy_eV": -0.6}}, {"form": "interstitial, 2.6 Å from the plane", "such_places_per_nm2": 16.26, "r²SCAN": {"nearest_site_of_the_clean_cell_A": 1.47, "guest_to_neighbours_A": {"W": [1.95, 1.96, 2.16, 2.19, 2.19, 2.22]}, "guest_Voronoi_volume_A3": 9.4, "largest_move_of_the_host_A": 0.48, "guest_Bader_charge_e": -1.66, "segregation_energy_eV": -0.51}}, {"form": "interstitial, 3.9 Å from the plane", "such_places_per_nm2": 16.26, "r²SCAN": {"nearest_site_of_the_clean_cell_A": 1.53, "guest_to_neighbours_A": {"W": [1.93, 1.93, 2.19, 2.2, 2.2, 2.21]}, "guest_Voronoi_volume_A3": 9.4, "largest_move_of_the_host_A": 0.4, "guest_Bader_charge_e": -1.66, "segregation_energy_eV": -0.34}}], "lowest_form": {"segregation_energy_eV": {"r²SCAN": -1.84, "PBEsol": -1.82, "RPBE": -1.68}, "agreement": "The methods agree on the sign. In r²SCAN, PBEsol and RPBE the boundary binds the guest. They span 0.16 eV, or 9% of the largest."}, "cohesion": {"method": "The cell is parted at the weakest cut that was found for the clean boundary (others may be as weak) by 13 Å of vacuum, with a dipole correction, and relaxed. The change in the work of separation is the guest's energy on the faces less that in its lowest form at the boundary (Rice and Wang's measure), so a positive one strengthens it and a negative one embrittles it. This is ideal brittle parting, with no plasticity, and it matters only as far as the guest gathers there. r²SCAN relaxed 3 of the potential's forms on the faces.", "lab_check": "This sort passed its lab check, of the sign of a guest's effect on cohesion in metals. Most of those measurements are loose, and the size of the change is unchecked.", "with_the_guest_in_its_lowest_form_on_or_just_under_either_face": {"form": "added, 0.8 Å beyond the outermost plane of a face", "r²SCAN": {"guest_to_neighbours_A": {"W": [1.93, 1.95, 2.14]}, "largest_move_of_the_host_A": 0.2, "guest_Bader_charge_e": -1.36, "change_in_work_function_eV": 0.11, "segregation_energy_eV": -3.05}, "change_in_work_of_separation_eV_per_guest": {"r²SCAN": -1.21, "PBEsol": -1.04, "RPBE": -1.38}, "at_this_coverage": {"r²SCAN": {"J_m2": -0.26, "percent_of_the_clean_work": -4.0}}, "agreement": "The methods agree on the sign. In r²SCAN, PBEsol and RPBE it lowers the work of separation of the boundary. They span 0.34 eV, or 25% of the largest.", "on_another_form": "In RPBE the change is that of another of r²SCAN's forms there, which lies lower in that method."}, "with_the_guest_left_where_that_cut_finds_it": {"form": "added, 1.4 Å beyond the outermost plane of a face", "r²SCAN": {"guest_to_neighbours_A": {"W": [1.88, 1.89]}, "largest_move_of_the_host_A": 0.13, "guest_Bader_charge_e": -1.24, "change_in_work_function_eV": 0.44, "segregation_energy_eV": -3.04}, "change_in_work_of_separation_eV_per_guest": {"r²SCAN": -1.2, "PBEsol": -0.95, "RPBE": -1.38}, "at_this_coverage": {"r²SCAN": {"J_m2": -0.26, "percent_of_the_clean_work": -3.9}}, "agreement": "The methods agree on the sign. In r²SCAN, PBEsol and RPBE it lowers the work of this parting, which isn't the easiest. They span 0.43 eV, or 31% of the largest."}}, "structure": {"about": "The lowest form at the boundary, relaxed in r²SCAN, in Å, from the guest outwards. The boundary is normal to z.", "cell": [[8.963, 0.0, 0.0], [4.482, 8.233, 0.0], [0.0, 0.0, 26.052]], "atoms": "N 0.00 0.00 0.00; W 0.00 1.37 -1.48; W 0.00 1.37 1.48; W 0.00 -1.53 1.41; W 0.00 -1.53 -1.41; W -2.21 0.27 0.00; W 2.22 0.27 0.00; W 2.26 -2.47 0.00; W -2.26 -2.48 0.00; W -2.24 -0.58 -2.65; W -2.24 -0.58 2.65; W 2.25 -0.58 -2.65; W 2.25 -0.58 2.65; W 2.24 3.05 0.00; W -2.24 3.05 0.00; W 0.00 0.34 -3.94; W 0.00 0.34 3.94; W -2.25 2.17 -2.65; W 2.25 2.17 -2.65; W -2.25 2.17 2.65; W 2.25 2.17 2.65; W 0.00 4.03 -1.38; W 0.00 4.03 1.38; W 0.00 -2.41 -3.96; W 0.00 -2.41 3.96; W -2.24 -3.32 2.64; W 2.24 -3.32 2.64; W 2.24 -3.32 -2.64; W -2.24 -3.32 -2.64; W 4.48 1.24 1.36; W 4.48 1.24 -1.36; W -4.48 -1.48 1.37; W -4.48 -1.48 -1.37; W 0.00 3.11 -3.96; W 0.00 3.11 3.96; W -2.24 1.26 -5.23; W -2.24 1.27 5.23; W 2.24 1.26 -5.23; W 2.24 1.27 5.23; W -2.24 -1.48 -5.23; W -2.24 -1.48 5.23; W 2.24 -1.48 -5.23; W 2.24 -1.48 5.23; W 4.48 0.35 -3.94; W 4.48 0.35 3.94; W 4.48 3.98 -1.37; W 4.48 3.98 1.37; W -4.48 -2.39 -3.94; W -4.48 -2.39 3.94; W 0.00 -0.57 -6.53; W 0.00 -0.57 6.53; W 4.48 3.09 -3.94; W 4.48 3.09 3.94; W 0.00 2.17 -6.52; W 0.00 2.18 6.52; W -2.24 4.01 -5.23; W 2.24 4.01 -5.23; W -2.24 4.01 5.23; W 2.24 4.01 5.23; W 0.00 -3.31 -6.53; W 0.00 -3.31 6.53; W -4.48 -0.57 -6.52; W -4.48 -0.57 6.52; W -2.24 0.34 -7.82; W -2.24 0.35 7.82; W 2.24 0.34 -7.82; W 2.24 0.35 7.82; W 4.48 2.18 -6.52; W 4.48 2.18 6.52; W -2.24 -2.40 -7.82; W -2.24 -2.40 7.82; W 2.24 -2.40 -7.82; W 2.24 -2.40 7.82; W -4.48 -3.31 -6.53; W -4.48 -3.31 6.53; W -2.24 3.09 -7.82; W 2.24 3.09 -7.82; W -2.24 3.09 7.82; W 2.24 3.09 7.82; W 0.00 1.26 -9.10; W 0.00 1.26 9.10; W 0.00 -1.49 -9.10; W 0.00 -1.49 9.10; W 0.00 4.00 -9.10; W 0.00 4.00 9.10; W 4.48 1.26 -9.10; W 4.48 1.26 9.10; W -4.48 -1.49 -9.10; W -4.48 -1.49 9.10; W -2.24 -0.56 -10.40; W -2.24 -0.56 10.40; W 2.25 -0.56 -10.40; W 2.24 -0.56 10.40; W -2.24 2.19 -10.40; W 2.24 2.19 -10.40; W -2.24 2.19 10.40; W 2.24 2.19 10.40; W 4.48 4.00 -9.10; W 4.48 4.00 9.10; W -2.24 -3.30 -10.40; W -2.24 -3.30 10.40; W 2.24 -3.30 -10.40; W 2.24 -3.30 10.40; W 0.00 0.35 -11.66; W 0.00 0.35 11.66; W 0.00 -2.39 -11.66; W 0.00 -2.39 11.66; W 0.00 3.10 -11.66; W 0.00 3.10 11.66; W 4.49 0.35 -11.66; W 4.49 0.35 11.66; W -4.48 -2.39 -11.66; W -4.48 -2.39 11.66; W 4.49 3.10 -11.66; W 4.49 3.10 11.66; W -2.24 1.29 -13.03; W 2.25 1.29 -13.03; W -2.24 -1.46 -13.03; W 2.25 -1.46 -13.03; W -2.24 4.03 -13.03; W 2.25 4.03 -13.03"}, "run_times": ["relaxations with the learned potential PET-MAD, which propose the guest's sites, 4 runs (120 to 128 atoms): 81 to 133 s each on 16 vCPUs (AMD EPYC).", "r²SCAN relaxation, 14 runs (120 to 129 atoms): 126 to 1,425 s each on 8 vCPUs (AMD EPYC, Intel Xeon).", "r²SCAN single point, with a search for lower electronic states, in the DFT code, 10 runs (120 to 129 atoms): 486 to 1,929 s each on 16 vCPUs (AMD EPYC, Intel Xeon).", "PBEsol stresses of the perfect crystal, for its lattice, in the DFT code (1 atoms): 4 s on 16 vCPUs (AMD EPYC).", "PBEsol single point, with a search for lower electronic states, in the DFT code, 6 runs (120 to 129 atoms): 17 to 53 s each on one H100.", "PBEsol single point, with a search for lower electronic states, in the DFT code (128 atoms): 142 s on 16 vCPUs (Intel Xeon).", "RPBE stresses of the perfect crystal, for its lattice, in the DFT code (1 atoms): 5 s on 16 vCPUs (AMD EPYC).", "RPBE single point, with a search for lower electronic states, in the DFT code, 7 runs (120 to 129 atoms): 15 to 49 s each on one H100.", "r²SCAN relaxation, 5 runs (120 to 121 atoms): 17 to 26 s each on one H100.", "r²SCAN single point, with a search for lower electronic states, in the DFT code, 3 runs (120 to 121 atoms): 83 to 173 s each on one H100."]}